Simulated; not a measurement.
{"series": "Ni clusters on hydroxylated α-Al₂O₃(0001), with 15.3 bridging OH per nm²", "what_changes": "the number of atoms", "about": "These values are gathered from the members' own records, and the series may have further members that aren't given here. A pair of members is compared in the methods that have both. The methods disagree on it if two put it in opposite orders, each by more than any stated margin, and it's otherwise too close to tell if one is within that margin. Signs are counted likewise. A percentage is null where the mean size is within the margin. Agreement between methods doesn't show that they're right.", "quantities": [{"quantity": "heaped less flat, for the whole cluster (positive if flat is lower), in eV", "methods_and_checks": ["Slab DFT in our DFT code, on the lowest flat and heaped clusters that a search with learned potentials and DFT found. Each semilocal method relaxed those, and any hybrid's or VASP's values are single points. A positive binding is a gain. One that breaks or much stretches a bond of the slab counts as reacted, and is used only where no other was found, or where most clusters react. A cluster is heaped if an atom sits on top of others, or stands over 1.2 Å above one and clearly further from the slab, so an upright one counts. Any other is called flat, and can be tilted, puckered or even three-dimensional. Either may be a saddle. This method missed our own marks against measurements. In r²SCAN+rVV10, dimers' binding on metals had a median error of 47% (0.09 eV; always guessing the measured median gives 34%), too strong in 6 of 14, with the right sign in 10 of 11 changes over 0.1 eV. Lone atoms' binding, nearly all on metals, had a median error of 26% (0.53 eV; always guessing the measured median gives 15%), too strong in 21 of 26, with the right sign in 48 of 62 changes over 0.1 eV. Whether the flat cluster of six is the lower gave the observed wetting in 50 of 59 pairs, and wrongly said 'wets' in 9 and 'does not wet' in 0, while guessing that metals alone are wetted gets 50. No nitride, silica or passivated face was among these. The search can miss a form's lowest cluster, and the slab, its mesh or a sheet's cell can be too small. A search of twice the effort from another seed, on 25 random pairs whose surface mostly stays intact, ended over 0.1 eV lower for 8 of 129 structures and as much higher for 1 (by at most 1.2 eV, or 11% of that one's binding against free atoms). It found 6 forms that the first hadn't, and missed 3. With a denser mesh (and a metal one layer thicker) or a wider sheet, the binding per atom of 12 clusters of four against free atoms moved by at most 0.09 eV (2%). Heaped less flat moved by at most 0.11 eV (10% of its mean size), but for one case whose new search missed the lowest heap, by 2.0 eV."], "members": [{"member": "2 atoms", "note": "In PBEsol and rev-vdW-DF2 a structure is from another search. Its own record lists doubts.", "r²SCAN+rVV10": -0.47, "PBEsol": -0.45, "rev-vdW-DF2": -0.41, "HSE06+D3(BJ)": -0.19}, {"member": "3 atoms", "note": "Its flat form's atoms differ in height by 1.0 Å, so that form isn't a level layer. In PBEsol and rev-vdW-DF2 a structure is from another search. Its own record lists doubts.", "r²SCAN+rVV10": -0.14, "PBEsol": -0.78, "rev-vdW-DF2": -0.58}, {"member": "4 atoms", "note": "Its flat form's atoms differ in height by 1.0 Å, so that form isn't a level layer. In PBEsol and rev-vdW-DF2 a structure is from another search. Its own record lists doubts.", "r²SCAN+rVV10": -0.57, "HSE06+D3(BJ)": -0.1}, {"member": "6 atoms", "note": "Its flat form's atoms differ in height by 1.0 Å, so that form isn't a level layer. In PBEsol and rev-vdW-DF2 a structure is from another search. Its own record lists doubts.", "r²SCAN+rVV10": 0.03, "HSE06+D3(BJ)": 0.62}], "agreement": {"margin": 0.05, "all methods": {"on_each_member's_sign": {"agree": 3, "disagree": 0, "too_close_to_tell": 1}, "on_each_pair's_order": {"agree": 2, "disagree": 2}}, "HSE06+D3(BJ) against r²SCAN+rVV10": {"on_each_member's_sign": {"agree": 2, "disagree": 0, "too_close_to_tell": 1}, "on_each_pair's_order": {"agree": 2, "disagree": 1}, "mean_difference": 0.447, "mean_absolute_difference_as_percent_of_the_mean_size": 125.2, "mean_absolute_difference_in_changes_between_members_as_percent_of_their_mean_size": 51.7}, "PBEsol against r²SCAN+rVV10": {"on_each_member's_sign": {"agree": 2, "disagree": 0}, "on_each_pair's_order": {"agree": 0, "disagree": 1}, "mean_difference": -0.31, "mean_absolute_difference_as_percent_of_the_mean_size": 108.2, "mean_absolute_difference_in_changes_between_members_as_percent_of_their_mean_size": 200.0}, "rev-vdW-DF2 against r²SCAN+rVV10": {"on_each_member's_sign": {"agree": 2, "disagree": 0}, "on_each_pair's_order": {"agree": 0, "disagree": 1}, "mean_difference": -0.19, "mean_absolute_difference_as_percent_of_the_mean_size": 82.0, "mean_absolute_difference_in_changes_between_members_as_percent_of_their_mean_size": 151.5}}}, {"quantity": "binding of the last atom, against a lone adatom, in eV", "methods_and_checks": ["Slab DFT in our DFT code, on the lowest flat and heaped clusters that a search with learned potentials and DFT found. Each semilocal method relaxed those, and any hybrid's or VASP's values are single points. A positive binding is a gain. One that breaks or much stretches a bond of the slab counts as reacted, and is used only where no other was found, or where most clusters react. A cluster is heaped if an atom sits on top of others, or stands over 1.2 Å above one and clearly further from the slab, so an upright one counts. Any other is called flat, and can be tilted, puckered or even three-dimensional. Either may be a saddle. This method missed our own marks against measurements. In r²SCAN+rVV10, dimers' binding on metals had a median error of 47% (0.09 eV; always guessing the measured median gives 34%), too strong in 6 of 14, with the right sign in 10 of 11 changes over 0.1 eV. Lone atoms' binding, nearly all on metals, had a median error of 26% (0.53 eV; always guessing the measured median gives 15%), too strong in 21 of 26, with the right sign in 48 of 62 changes over 0.1 eV. Whether the flat cluster of six is the lower gave the observed wetting in 50 of 59 pairs, and wrongly said 'wets' in 9 and 'does not wet' in 0, while guessing that metals alone are wetted gets 50. No nitride, silica or passivated face was among these. The search can miss a form's lowest cluster, and the slab, its mesh or a sheet's cell can be too small. A search of twice the effort from another seed, on 25 random pairs whose surface mostly stays intact, ended over 0.1 eV lower for 8 of 129 structures and as much higher for 1 (by at most 1.2 eV, or 11% of that one's binding against free atoms). It found 6 forms that the first hadn't, and missed 3. With a denser mesh (and a metal one layer thicker) or a wider sheet, the binding per atom of 12 clusters of four against free atoms moved by at most 0.09 eV (2%). Heaped less flat moved by at most 0.11 eV (10% of its mean size), but for one case whose new search missed the lowest heap, by 2.0 eV."], "members": [{"member": "2 atoms", "note": "In PBEsol and rev-vdW-DF2 a structure is from another search. Its own record lists doubts.", "r²SCAN+rVV10": 1.48, "PBEsol": 1.83, "rev-vdW-DF2": 1.57, "HSE06+D3(BJ)": 1.14}, {"member": "3 atoms", "note": "Its flat form's atoms differ in height by 1.0 Å, so that form isn't a level layer. In PBEsol and rev-vdW-DF2 a structure is from another search. Its own record lists doubts.", "r²SCAN+rVV10": 1.21, "PBEsol": 1.91, "rev-vdW-DF2": 1.68}, {"member": "4 atoms", "note": "Its flat form's atoms differ in height by 1.0 Å, so that form isn't a level layer. In PBEsol and rev-vdW-DF2 a structure is from another search. Its own record lists doubts.", "r²SCAN+rVV10": 2.25, "PBEsol": 2.43, "rev-vdW-DF2": 2.18}, {"member": "5 atoms", "note": "Its flat form's atoms differ in height by 1.0 Å, so that form isn't a level layer. In PBEsol and rev-vdW-DF2 a structure is from another search. Its own record lists doubts.", "r²SCAN+rVV10": 2.02, "PBEsol": 2.15, "rev-vdW-DF2": 1.87}, {"member": "6 atoms", "note": "Its flat form's atoms differ in height by 1.0 Å, so that form isn't a level layer. In PBEsol and rev-vdW-DF2 a structure is from another search. Its own record lists doubts.", "r²SCAN+rVV10": 1.94, "PBEsol": 2.55, "rev-vdW-DF2": 2.17}], "agreement": {"margin": 0.05, "all methods": {"on_each_member's_sign": {"agree": 5, "disagree": 0}, "on_each_pair's_order": {"agree": 7, "disagree": 3}}, "PBEsol against r²SCAN+rVV10": {"on_each_member's_sign": {"agree": 5, "disagree": 0}, "on_each_pair's_order": {"agree": 7, "disagree": 3}, "mean_difference": 0.394, "mean_absolute_difference_as_percent_of_the_mean_size": 22.1, "mean_absolute_difference_in_changes_between_members_as_percent_of_their_mean_size": 59.9}, "rev-vdW-DF2 against r²SCAN+rVV10": {"on_each_member's_sign": {"agree": 5, "disagree": 0}, "on_each_pair's_order": {"agree": 7, "disagree": 2, "too_close_to_tell": 1}, "mean_difference": 0.114, "mean_absolute_difference_as_percent_of_the_mean_size": 11.3, "mean_absolute_difference_in_changes_between_members_as_percent_of_their_mean_size": 58.8}}}, {"quantity": "energy per atom over the bulk metal, in eV", "methods_and_checks": ["Slab DFT in our DFT code, on the lowest flat and heaped clusters that a search with learned potentials and DFT found. Each semilocal method relaxed those, and any hybrid's or VASP's values are single points. A positive binding is a gain. One that breaks or much stretches a bond of the slab counts as reacted, and is used only where no other was found, or where most clusters react. A cluster is heaped if an atom sits on top of others, or stands over 1.2 Å above one and clearly further from the slab, so an upright one counts. Any other is called flat, and can be tilted, puckered or even three-dimensional. Either may be a saddle. This method missed our own marks against measurements. In r²SCAN+rVV10, dimers' binding on metals had a median error of 47% (0.09 eV; always guessing the measured median gives 34%), too strong in 6 of 14, with the right sign in 10 of 11 changes over 0.1 eV. Lone atoms' binding, nearly all on metals, had a median error of 26% (0.53 eV; always guessing the measured median gives 15%), too strong in 21 of 26, with the right sign in 48 of 62 changes over 0.1 eV. Whether the flat cluster of six is the lower gave the observed wetting in 50 of 59 pairs, and wrongly said 'wets' in 9 and 'does not wet' in 0, while guessing that metals alone are wetted gets 50. No nitride, silica or passivated face was among these. The search can miss a form's lowest cluster, and the slab, its mesh or a sheet's cell can be too small. A search of twice the effort from another seed, on 25 random pairs whose surface mostly stays intact, ended over 0.1 eV lower for 8 of 129 structures and as much higher for 1 (by at most 1.2 eV, or 11% of that one's binding against free atoms). It found 6 forms that the first hadn't, and missed 3. With a denser mesh (and a metal one layer thicker) or a wider sheet, the binding per atom of 12 clusters of four against free atoms moved by at most 0.09 eV (2%). Heaped less flat moved by at most 0.11 eV (10% of its mean size), but for one case whose new search missed the lowest heap, by 2.0 eV."], "members": [{"member": "2 atoms", "note": "In PBEsol and rev-vdW-DF2 a structure is from another search. Its own record lists doubts.", "r²SCAN+rVV10": 2.79, "PBEsol": 3.05, "rev-vdW-DF2": 2.78}, {"member": "3 atoms", "note": "Its flat form's atoms differ in height by 1.0 Å, so that form isn't a level layer. In PBEsol and rev-vdW-DF2 a structure is from another search. Its own record lists doubts.", "r²SCAN+rVV10": 2.64, "PBEsol": 2.72, "rev-vdW-DF2": 2.48}, {"member": "4 atoms", "note": "Its flat form's atoms differ in height by 1.0 Å, so that form isn't a level layer. In PBEsol and rev-vdW-DF2 a structure is from another search. Its own record lists doubts.", "r²SCAN+rVV10": 2.3, "PBEsol": 2.43, "rev-vdW-DF2": 2.21}, {"member": "5 atoms", "note": "Its flat form's atoms differ in height by 1.0 Å, so that form isn't a level layer. In PBEsol and rev-vdW-DF2 a structure is from another search. Its own record lists doubts.", "r²SCAN+rVV10": 2.14, "PBEsol": 2.3, "rev-vdW-DF2": 2.1}, {"member": "6 atoms", "note": "Its flat form's atoms differ in height by 1.0 Å, so that form isn't a level layer. In PBEsol and rev-vdW-DF2 a structure is from another search. Its own record lists doubts.", "r²SCAN+rVV10": 2.05, "PBEsol": 2.16, "rev-vdW-DF2": 1.98}], "agreement": {"margin": 0.04, "all methods": {"on_each_member's_sign": {"agree": 5, "disagree": 0}, "on_each_pair's_order": {"agree": 10, "disagree": 0}}, "PBEsol against r²SCAN+rVV10": {"on_each_member's_sign": {"agree": 5, "disagree": 0}, "on_each_pair's_order": {"agree": 10, "disagree": 0}, "mean_difference": 0.148, "mean_absolute_difference_as_percent_of_the_mean_size": 6.2, "mean_absolute_difference_in_changes_between_members_as_percent_of_their_mean_size": 20.7}, "rev-vdW-DF2 against r²SCAN+rVV10": {"on_each_member's_sign": {"agree": 5, "disagree": 0}, "on_each_pair's_order": {"agree": 10, "disagree": 0}, "mean_difference": -0.074, "mean_absolute_difference_as_percent_of_the_mean_size": 3.1, "mean_absolute_difference_in_changes_between_members_as_percent_of_their_mean_size": 17.7}}}]}